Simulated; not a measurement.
{"title": "Diffusion of P through fcc Co, as an interstitial", "series": ["Light impurities in fcc Co, between the sites", "P in elemental metals, between the sites"], "method": "Plane-wave PAW DFT in VASP 6.6.1, in a neutral periodic cell of the ideal crystal, of fixed size, with no spin–orbit coupling. The crystal is treated as wholly ferromagnetic, even above its Curie point, and RPBE leads since r²SCAN overstates such metals' magnetism. No other magnetic order was tried. The learned potentials PET-OMat-S 1.0 and PET-MAD-S 1.6 proposed structures and shaped the optimiser's steps, and give none of the values. RPBE relaxed them with quicker settings: a coarse 2×2×2 k-mesh, a smearing of 0.2 eV, a cutoff of 400 eV, and softer PAW datasets, some with fewer semicore shells. Those also gave the guest's force constants, by central differences with the host held still. Its final energies are single points at 500 eV, with the recommended or harder datasets, on a 6×6×6 mesh in the coarse mesh's density (Harris's energy), extrapolated from a smearing of 0.1 eV to none. For those each structure was given any symmetry that it had within 0.1 Å, and stretched to those datasets' lattice, which was relaxed at 800 eV. r²SCAN and PBEsol gave single points at those structures on the coarse mesh, stretched to each one's own lattice, and take RPBE's correction for the mesh and its force constants. Each relaxed its own gases and elements.", "search": "Between them the potentials found 8 forms and tried 56 paths. RPBE's runs on those that could matter numbered 11 for single points, 2 for relaxations and 2 for searches for saddles. Each new saddle that converged was followed down to its ends. Twenty random cases were searched again, harder and from another seed but with the same potentials. They gave no path that was over 0.02 eV (1%) lower. The guest may push out a host atom that stays near, but the crystal has no other defect. In a real film, grain boundaries are often much faster than the lattice.", "definitions": "A migration barrier is the highest saddle of the lowest path found on which the guest can travel without end in those directions, over its lowest form. Directions are on the conventional cell's three axes. The diffusivity is a lone interstitial's, from harmonic transition-state theory for each hop found, summed over the crystal's network of them. It counts only the guest's own vibrations, and leaves out the host's, tunnelling, recrossing, expansion, melting and changes of phase. The theory fails where a barrier is under a few kT, and an error of 0.1 eV is 0.75 decades at 400 °C. The activation energy and D₀ are those of the tangent to ln D against 1/kT. The permeability is the interstitials' steady flux times a film's thickness, with 1 bar of each named gas on one side and no guest on the other. It assumes a dilute solution, surfaces in equilibrium with the gases, and that no compound of the guest forms, so under a reactive gas it's only a coefficient, to be scaled down to the guest's real activity. A relaxation volume is the defect's swelling of the crystal at a fixed shape: the rise in the cell's pressure times its volume, over the bulk modulus for an even scaling of the perfect crystal. A free crystal's can differ much where the crystal is anisotropic or its atoms shift under pressure, and a small one even in sign. The strain energy is roughly what the even swelling would release, and hasn't been taken off.", "known_errors": "We found no sound measurement for this sort of guest and host, so these values are unchecked. In tests, a still finer mesh moved barriers by up to 0.04 eV (3%) in eight cases, harder datasets at 600 eV by up to 0.01 eV (1%) in six, and a self-consistent density by as much in five. The fine mesh's own correction can be 0.2 eV (about 10%), so the path that the coarse one chose may not be quite the lowest. The cell's size wasn't tested. Relaxation volumes come from the coarse mesh, and were up to 12% off for five interstitials, and probably about 20% for copper's vacancy, though one doubtful test gave 50%. A hop that seemed to lie well under the highest had only one single point, which can miss its top.", "host": {"name": "fcc Co", "structure": "face-centred cubic", "space_group": "Fm-3m (225)", "RPBE lattice constants, Å": [3.554, 3.554, 3.554], "RPBE bulk modulus, under a uniform stretch with no relaxation, GPa": 189, "supercell": "108 sites, about 10 Å or more from their images", "moment, μB per atom": {"RPBE": 1.71, "r²SCAN": 1.88, "PBEsol": 1.6}}, "traps": "In RPBE, a vacancy binds this guest by 3.48 eV. With vacancies in equilibrium, RPBE has only about 10^-14 of the guests as interstitials at 400 °C. So a measured diffusivity would be that much lower, unless the guest moves faster with vacancies, which wasn't calculated. Such traps lower the effective diffusivity, but not the steady permeation by interstitials.", "values": {"migration barrier in all three dimensions, eV": {"static": {"RPBE": 0.99, "r²SCAN": 0.86, "PBEsol": 1.05}, "with zero-point energies": {"RPBE": 0.96, "r²SCAN": 0.83, "PBEsol": 1.03}}, "agreement": "RPBE, r²SCAN and PBEsol put the lowest static barrier from 0.86 to 1.05 eV, a spread of 19% of RPBE's value.", "diffusivity": {"log₁₀ D, with D in m²/s": {"100 °C": {"RPBE": -19.5, "r²SCAN": -17.8, "PBEsol": -20.6}, "400 °C": {"RPBE": -13.6, "r²SCAN": -12.8, "PBEsol": -14.3}, "800 °C": {"RPBE": -10.9, "r²SCAN": -10.4, "PBEsol": -11.3}}, "activation energy at 400 °C, eV": {"RPBE": 0.97, "r²SCAN": 0.85, "PBEsol": 1.06}, "log₁₀ D₀ at 400 °C, with D₀ in m²/s": {"RPBE": -6.4, "r²SCAN": -6.4, "PBEsol": -6.4}}, "log₁₀ of the permeability, in atoms m⁻¹ s⁻¹": {"under P₂": {"100 °C": {"RPBE": -4.5, "r²SCAN": -17.1, "PBEsol": 2.1}, "400 °C": {"RPBE": 5.7, "r²SCAN": -1.3, "PBEsol": 9.4}, "800 °C": {"RPBE": 10.5, "r²SCAN": 6.1, "PBEsol": 12.8}}, "under PH₃ and H₂": {"100 °C": {"RPBE": -8.7, "r²SCAN": -23.4, "PBEsol": -5.6}, "400 °C": {"RPBE": 5.8, "r²SCAN": -2.4, "PBEsol": 7.5}, "800 °C": {"RPBE": 12.7, "r²SCAN": 7.6, "PBEsol": 13.8}}}}, "the lowest form, in RPBE": {"form": "The guest lies 1.78 Å from the nearest site, which is one of Co.", "guest's nearest atoms' distances, Å": {"Co": [2.07, 2.07, 2.07, 2.07, 2.07, 2.07]}, "guest's Bader charge, e": -0.27, "guest's Bader volume, Å³": 11.5, "guest's moment, μB": -0.04, "change in the cell's moment, μB": -4.3, "quanta of the guest's vibrations, meV": [53, 53, 53], "relaxation volume, Å³": 16.0, "strain energy of the fixed cell, eV": 0.12, "atoms around the guest (x y z from it, Å)": "Co 0.00 0.00 -2.07; Co 0.00 0.00 2.07; Co -2.07 0.00 0.00; Co 2.07 0.00 0.00; Co 0.00 -2.07 0.00; Co 0.00 2.07 0.00; Co -1.80 -1.80 -1.80; Co -1.80 1.80 -1.80; Co 1.80 -1.80 -1.80; Co 1.80 1.80 -1.80; Co -1.80 -1.80 1.80; Co -1.80 1.80 1.80; Co 1.80 -1.80 1.80; Co 1.80 1.80 1.80"}, "the highest saddle for travel in all three dimensions, in RPBE": {"on a hop in which": "the guest moves 2.51 Å", "form": "The guest lies 0.89 Å from the nearest site, which is one of Co. Site with no atom of its own within 0.7 Å: Co (0.9 Å from the guest). An atom of Co (2.0 Å from the guest) lies off the sites, or shares one.", "guest's nearest atoms' distances, Å": {"Co": [1.97, 2.06, 2.13, 2.13, 2.48, 2.48]}, "guest's Bader charge, e": -0.22, "guest's Bader volume, Å³": 11.8, "guest's moment, μB": -0.03, "change in the cell's moment, μB": -4.1, "quanta of the guest's vibrations across the path, meV": [34, 69], "relaxation volume, Å³": 16.4, "strain energy of the fixed cell, eV": 0.13, "atoms around the guest (x y z from it, Å)": "Co -1.26 -0.84 -1.26; Co 1.43 -0.37 1.43; Co -0.57 1.58 1.32; Co 1.32 1.58 -0.57; Co -0.57 -2.11 1.18; Co 1.18 -2.11 -0.57; Co 1.16 -0.35 -2.31; Co -2.31 -0.35 1.16; Co -0.60 1.45 -2.35; Co -2.35 1.45 -0.60; Co -0.57 -0.35 2.99; Co 2.99 -0.35 -0.57; Co -0.58 3.24 -0.58"}, "path": {"about": "These hops can be repeated without end, with any steps between forms that differ by under 0.35 Å, which are taken to have no barrier and aren't listed. Energies here are RPBE's with the quicker settings, which can be 0.1 eV or more off, over form A, which is the lowest. A form with no energy wasn't fully relaxed in DFT, and its shape may be a learned potential's.", "forms": {"A": {"energy, eV": 0.0, "form": "The guest lies 1.78 Å from the nearest site, which is one of Co.", "guest's nearest atoms' distances, Å": {"Co": [2.07, 2.07, 2.07, 2.07, 2.07, 2.07]}}}, "hops": [{"from": "A", "to": "A", "in which": "the guest moves 2.51 Å", "top, eV": 1.01}]}, "run_times": ["a perfect crystal, relaxed in r²SCAN in VASP, 2 runs (1 to 2 atoms): 142 to 189 s each on 32 vCPUs (AMD EPYC, Intel Xeon).", "a perfect crystal, relaxed in PBEsol in VASP, 2 runs (1 to 2 atoms): 55 to 140 s each on 32 vCPUs (AMD EPYC).", "a perfect crystal, relaxed in RPBE in VASP, 3 runs (1 to 2 atoms): 42 to 172 s each on 32 vCPUs (AMD EPYC).", "a reference gas, relaxed in r²SCAN in VASP, with its vibrations, 3 runs (2 to 4 atoms): 186 to 377 s each on 16 vCPUs (AMD EPYC).", "a reference gas, relaxed in PBEsol in VASP, with its vibrations, 3 runs (2 to 4 atoms): 65 to 195 s each on 16 vCPUs (AMD EPYC, Intel Xeon).", "a reference gas, relaxed in RPBE in VASP, with its vibrations, 3 runs (2 to 4 atoms): 90 to 153 s each on 16 vCPUs (AMD EPYC).", "single points in RPBE in VASP, with Bader charges by critic2, and RPBE's levels on the fine mesh, 5 runs (108 to 109 atoms): 2,041 to 5,159 s each on 32 vCPUs (AMD EPYC).", "a r²SCAN single point in VASP, on the coarse mesh, 5 runs (108 to 109 atoms): 3,680 to 5,587 s each on 16 vCPUs (AMD EPYC, Intel Xeon).", "a PBEsol single point in VASP, on the coarse mesh, 5 runs (108 to 109 atoms): 1,908 to 2,403 s each on 16 vCPUs (AMD EPYC).", "a search for forms and paths with the learned potential PET-OMat-S 1.0, which only proposes structures (109 atoms): 362 s on 8 vCPUs (Intel Xeon).", "a search for forms and paths with the learned potential PET-MAD-S 1.6, which only proposes structures (109 atoms): 423 s on 8 vCPUs (AMD EPYC).", "the choice of the next runs, with any further paths from the learned potential PET-OMat-S 1.0, 5 runs: 2 to 3 s each on 4 vCPUs (AMD EPYC, Intel Xeon).", "a RPBE single point in VASP, to screen a proposed structure, 11 runs (109 atoms): 1,129 to 3,372 s each on 16 vCPUs (AMD EPYC, Intel Xeon).", "a RPBE relaxation in VASP, with the guest's force constants, 2 runs (109 atoms): 2,439 to 2,751 s each on 32 vCPUs (AMD EPYC).", "a RPBE search for a saddle in VASP, with the guest's force constants and a descent to its ends, 2 runs (109 atoms): 6,163 to 8,159 s each on 32 vCPUs (AMD EPYC)."]}